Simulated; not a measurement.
{"series": "The cleavage of wurtzite AlN on (1 0 -1 0), with H between sites", "what_changes": "the coverage", "about": "These values are gathered from the members' own records, and the series may have further members that aren't given here. A pair of members is compared in the methods that have both. The methods disagree on it if two put it in opposite orders, each by more than any stated margin, and it's otherwise too close to tell if one is within that margin. Signs are counted likewise. A percentage is null where the mean size is within the margin. Agreement between methods doesn't show that they're right.", "quantities": [{"quantity": "the change in the relaxed work of separation, in eV for each guest", "methods_and_checks": ["The work of separation is the energy to part the crystal at a cut, per unit area, and so is the sum of the two new faces' energies. The rigid one moves the two sides apart with no atom relaxed, and the traction is its slope with the opening. The relaxed work's change for each guest is the guest's energy on the new face less that in the crystal, which is the segregation energy in Rice and Wang's theory of embrittlement. A negative one weakens the crystal. The number of guests is fixed, as in a fast fracture, and every cell is neutral. r²SCAN relaxed a member in VASP 6.6.1 (a patched build), and any other functional is a single point on its structures, strained to its own lattice but for HSE06 and r²SCAN+rVV10. Values of this sort haven't been checked against measurements."], "members": [{"member": "1.62 per nm²", "note": "The clean slab's relaxation reaches its held middle, whose bonds changed by up to 1.4% and whose forces reach 0.5 eV/Å. So a thicker slab may give a lower work.", "r2SCAN": -3.1, "PBEsol": -2.95, "r2SCAN+rVV10": -3.11, "HSE06": -3.19}, {"member": "3.24 per nm²", "note": "The clean slab's relaxation reaches its held middle, whose bonds changed by up to 1.4% and whose forces reach 0.5 eV/Å. So a thicker slab may give a lower work.", "r2SCAN": -3.18, "PBEsol": -2.96, "r2SCAN+rVV10": -3.18, "HSE06": -3.27}, {"member": "6.47 per nm²", "note": "The clean slab's relaxation reaches its held middle, whose bonds changed by up to 1.5% and whose forces reach 0.5 eV/Å. So a thicker slab may give a lower work.", "r2SCAN": -3.08, "PBEsol": -2.85, "r2SCAN+rVV10": -3.07, "HSE06": -3.18}, {"member": "12.95 per nm²", "note": "The clean slab's relaxation reaches its held middle, whose bonds changed by up to 1.5% and whose forces reach 0.5 eV/Å. So a thicker slab may give a lower work.", "r2SCAN": -1.74, "PBEsol": -1.66, "r2SCAN+rVV10": -1.78, "HSE06": -1.73}], "agreement": {"margin": 0.03, "all methods": {"on_each_member's_sign": {"agree": 4, "disagree": 0}, "on_each_pair's_order": {"agree": 4, "disagree": 0, "too_close_to_tell": 2}}, "PBEsol against r2SCAN": {"on_each_member's_sign": {"agree": 4, "disagree": 0}, "on_each_pair's_order": {"agree": 4, "disagree": 0, "too_close_to_tell": 2}, "mean_difference": 0.17, "mean_absolute_difference_as_percent_of_the_mean_size": 6.1, "mean_absolute_difference_in_changes_between_members_as_percent_of_their_mean_size": 12.0}, "r2SCAN+rVV10 against r2SCAN": {"on_each_member's_sign": {"agree": 4, "disagree": 0}, "on_each_pair's_order": {"agree": 5, "disagree": 0, "too_close_to_tell": 1}, "mean_difference": -0.01, "mean_absolute_difference_as_percent_of_the_mean_size": 0.5, "mean_absolute_difference_in_changes_between_members_as_percent_of_their_mean_size": 3.7}, "HSE06 against r2SCAN": {"on_each_member's_sign": {"agree": 4, "disagree": 0}, "on_each_pair's_order": {"agree": 5, "disagree": 0, "too_close_to_tell": 1}, "mean_difference": -0.0675, "mean_absolute_difference_as_percent_of_the_mean_size": 2.6, "mean_absolute_difference_in_changes_between_members_as_percent_of_their_mean_size": 7.6}}}, {"quantity": "the change in the peak of the rigid traction, in per cent", "methods_and_checks": ["The work of separation is the energy to part the crystal at a cut, per unit area, and so is the sum of the two new faces' energies. The rigid one moves the two sides apart with no atom relaxed, and the traction is its slope with the opening. The relaxed work's change for each guest is the guest's energy on the new face less that in the crystal, which is the segregation energy in Rice and Wang's theory of embrittlement. A negative one weakens the crystal. The number of guests is fixed, as in a fast fracture, and every cell is neutral. r²SCAN relaxed a member in VASP 6.6.1 (a patched build), and any other functional is a single point on its structures, strained to its own lattice but for HSE06 and r²SCAN+rVV10. Values of this sort haven't been checked against measurements."], "members": [{"member": "1.62 per nm²", "note": "The clean slab's relaxation reaches its held middle, whose bonds changed by up to 1.4% and whose forces reach 0.5 eV/Å. So a thicker slab may give a lower work.", "r2SCAN": -3.5, "PBEsol": -3.1, "r2SCAN+rVV10": -3.4}, {"member": "3.24 per nm²", "note": "The clean slab's relaxation reaches its held middle, whose bonds changed by up to 1.4% and whose forces reach 0.5 eV/Å. So a thicker slab may give a lower work.", "r2SCAN": -7.1, "PBEsol": -6.3, "r2SCAN+rVV10": -6.9}, {"member": "6.47 per nm²", "note": "The clean slab's relaxation reaches its held middle, whose bonds changed by up to 1.5% and whose forces reach 0.5 eV/Å. So a thicker slab may give a lower work.", "r2SCAN": -14.5, "PBEsol": -13.0, "r2SCAN+rVV10": -14.2}, {"member": "12.95 per nm²", "note": "The clean slab's relaxation reaches its held middle, whose bonds changed by up to 1.5% and whose forces reach 0.5 eV/Å. So a thicker slab may give a lower work.", "r2SCAN": -74.4, "PBEsol": -73.3, "r2SCAN+rVV10": -72.9}], "agreement": {"margin": 1.0, "all methods": {"on_each_member's_sign": {"agree": 4, "disagree": 0}, "on_each_pair's_order": {"agree": 6, "disagree": 0}}, "PBEsol against r2SCAN": {"on_each_member's_sign": {"agree": 4, "disagree": 0}, "on_each_pair's_order": {"agree": 6, "disagree": 0}, "mean_difference": 0.95, "mean_absolute_difference_as_percent_of_the_mean_size": 3.8, "mean_absolute_difference_in_changes_between_members_as_percent_of_their_mean_size": 1.6}, "r2SCAN+rVV10 against r2SCAN": {"on_each_member's_sign": {"agree": 4, "disagree": 0}, "on_each_pair's_order": {"agree": 6, "disagree": 0}, "mean_difference": 0.525, "mean_absolute_difference_as_percent_of_the_mean_size": 2.1, "mean_absolute_difference_in_changes_between_members_as_percent_of_their_mean_size": 2.0}}}]}